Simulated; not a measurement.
{"series": "Cu clusters on bare tetragonal W₂N(001), of the β-Mo₂N type", "what_changes": "the number of atoms", "about": "These values are gathered from the members' own records, and the series may have further members that aren't given here. A pair of members is compared in the methods that have both. The methods disagree on it if two put it in opposite orders, each by more than any stated margin, and it's otherwise too close to tell if one is within that margin. Signs are counted likewise. A percentage is null where the mean size is within the margin. Agreement between methods doesn't show that they're right.", "quantities": [{"quantity": "binding of the last atom, against a lone adatom, in eV", "methods_and_checks": ["Slab DFT in our DFT code, on the lowest flat and heaped clusters that a search with learned potentials and DFT found. Each semilocal method relaxed those, and any hybrid's or VASP's values are single points. A positive binding is a gain. One that breaks or much stretches a bond of the slab counts as reacted, and is used only where no other was found, or where most clusters react. A cluster is heaped if an atom sits on top of others, or stands over 1.2 Å above one and clearly further from the slab, so an upright one counts. Any other is called flat, and can be tilted, puckered or even three-dimensional. Either may be a saddle. This method missed our own marks against measurements. In r²SCAN+rVV10, dimers' binding on metals had a median error of 47% (0.09 eV; always guessing the measured median gives 34%), too strong in 6 of 14, with the right sign in 10 of 11 changes over 0.1 eV. Lone atoms' binding, nearly all on metals, had a median error of 26% (0.53 eV; always guessing the measured median gives 15%), too strong in 21 of 26, with the right sign in 48 of 62 changes over 0.1 eV. Whether the flat cluster of six is the lower gave the observed wetting in 50 of 59 pairs, and wrongly said 'wets' in 9 and 'does not wet' in 0, while guessing that metals alone are wetted gets 50. No nitride, silica or passivated face was among these. The search can miss a form's lowest cluster, and the slab, its mesh or a sheet's cell can be too small. A search of twice the effort from another seed, on 25 random pairs whose surface mostly stays intact, ended over 0.1 eV lower for 8 of 129 structures and as much higher for 1 (by at most 1.2 eV, or 11% of that one's binding against free atoms). It found 6 forms that the first hadn't, and missed 3. With a denser mesh (and a metal one layer thicker) or a wider sheet, the binding per atom of 12 clusters of four against free atoms moved by at most 0.09 eV (2%). Heaped less flat moved by at most 0.11 eV (10% of its mean size), but for one case whose new search missed the lowest heap, by 2.0 eV."], "members": [{"member": "2 atoms", "note": "Its own record lists doubts.", "PBEsol": -0.66, "r²SCAN+rVV10": -0.56, "RPBE": -0.58}, {"member": "3 atoms", "note": "Its own record lists doubts.", "PBEsol": 0.46, "r²SCAN+rVV10": 0.52, "RPBE": 0.5}, {"member": "4 atoms", "note": "Its own record lists doubts.", "PBEsol": 0.21, "r²SCAN+rVV10": 0.24, "RPBE": 0.16}, {"member": "5 atoms", "note": "Its own record lists doubts.", "PBEsol": 0.32, "r²SCAN+rVV10": 0.37, "RPBE": 0.36}, {"member": "6 atoms", "note": "Its flat form's atoms differ in height by 1.0 Å, so that form isn't a level layer. Its own record lists doubts.", "PBEsol": -0.08, "r²SCAN+rVV10": -0.01, "RPBE": -0.1}], "agreement": {"margin": 0.05, "all methods": {"on_each_member's_sign": {"agree": 4, "disagree": 0, "too_close_to_tell": 1}, "on_each_pair's_order": {"agree": 10, "disagree": 0}}, "r²SCAN+rVV10 against PBEsol": {"on_each_member's_sign": {"agree": 4, "disagree": 0, "too_close_to_tell": 1}, "on_each_pair's_order": {"agree": 10, "disagree": 0}, "mean_difference": 0.062, "mean_absolute_difference_as_percent_of_the_mean_size": 17.9, "mean_absolute_difference_in_changes_between_members_as_percent_of_their_mean_size": 6.1}, "RPBE against PBEsol": {"on_each_member's_sign": {"agree": 5, "disagree": 0}, "on_each_pair's_order": {"agree": 10, "disagree": 0}, "mean_difference": 0.018, "mean_absolute_difference_as_percent_of_the_mean_size": 13.3, "mean_absolute_difference_in_changes_between_members_as_percent_of_their_mean_size": 12.1}}}, {"quantity": "energy per atom over the bulk metal, in eV", "methods_and_checks": ["Slab DFT in our DFT code, on the lowest flat and heaped clusters that a search with learned potentials and DFT found. Each semilocal method relaxed those, and any hybrid's or VASP's values are single points. A positive binding is a gain. One that breaks or much stretches a bond of the slab counts as reacted, and is used only where no other was found, or where most clusters react. A cluster is heaped if an atom sits on top of others, or stands over 1.2 Å above one and clearly further from the slab, so an upright one counts. Any other is called flat, and can be tilted, puckered or even three-dimensional. Either may be a saddle. This method missed our own marks against measurements. In r²SCAN+rVV10, dimers' binding on metals had a median error of 47% (0.09 eV; always guessing the measured median gives 34%), too strong in 6 of 14, with the right sign in 10 of 11 changes over 0.1 eV. Lone atoms' binding, nearly all on metals, had a median error of 26% (0.53 eV; always guessing the measured median gives 15%), too strong in 21 of 26, with the right sign in 48 of 62 changes over 0.1 eV. Whether the flat cluster of six is the lower gave the observed wetting in 50 of 59 pairs, and wrongly said 'wets' in 9 and 'does not wet' in 0, while guessing that metals alone are wetted gets 50. No nitride, silica or passivated face was among these. The search can miss a form's lowest cluster, and the slab, its mesh or a sheet's cell can be too small. A search of twice the effort from another seed, on 25 random pairs whose surface mostly stays intact, ended over 0.1 eV lower for 8 of 129 structures and as much higher for 1 (by at most 1.2 eV, or 11% of that one's binding against free atoms). It found 6 forms that the first hadn't, and missed 3. With a denser mesh (and a metal one layer thicker) or a wider sheet, the binding per atom of 12 clusters of four against free atoms moved by at most 0.09 eV (2%). Heaped less flat moved by at most 0.11 eV (10% of its mean size), but for one case whose new search missed the lowest heap, by 2.0 eV."], "members": [{"member": "2 atoms", "note": "Its own record lists doubts.", "PBEsol": 0.5, "r²SCAN+rVV10": 0.52, "RPBE": 0.43}, {"member": "3 atoms", "note": "Its own record lists doubts.", "PBEsol": 0.23, "r²SCAN+rVV10": 0.25, "RPBE": 0.16}, {"member": "4 atoms", "note": "Its own record lists doubts.", "PBEsol": 0.16, "r²SCAN+rVV10": 0.19, "RPBE": 0.11}, {"member": "5 atoms", "note": "Its own record lists doubts.", "PBEsol": 0.1, "r²SCAN+rVV10": 0.12, "RPBE": 0.05}, {"member": "6 atoms", "note": "Its flat form's atoms differ in height by 1.0 Å, so that form isn't a level layer. Its own record lists doubts.", "PBEsol": 0.12, "r²SCAN+rVV10": 0.14, "RPBE": 0.08}], "agreement": {"margin": 0.04, "all methods": {"on_each_member's_sign": {"agree": 5, "disagree": 0}, "on_each_pair's_order": {"agree": 8, "disagree": 0, "too_close_to_tell": 2}}, "r²SCAN+rVV10 against PBEsol": {"on_each_member's_sign": {"agree": 5, "disagree": 0}, "on_each_pair's_order": {"agree": 8, "disagree": 0, "too_close_to_tell": 2}, "mean_difference": 0.022, "mean_absolute_difference_as_percent_of_the_mean_size": 9.9, "mean_absolute_difference_in_changes_between_members_as_percent_of_their_mean_size": 2.2}, "RPBE against PBEsol": {"on_each_member's_sign": {"agree": 5, "disagree": 0}, "on_each_pair's_order": {"agree": 8, "disagree": 0, "too_close_to_tell": 2}, "mean_difference": -0.056, "mean_absolute_difference_as_percent_of_the_mean_size": 25.2, "mean_absolute_difference_in_changes_between_members_as_percent_of_their_mean_size": 8.8}}}]}